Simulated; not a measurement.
{"film": "amorphous Ga–Zn oxide (Ga:Zn = 1:1)", "defect": "one Cl in place of an O", "series": "Cl atoms in place of O in amorphous Ga–Zn oxide (Ga:Zn = 1:1), from site to site", "method": "Plane-wave PAW DFT in our DFT code, at the one k-point (¼, ¼, ¼) and at the film's own fixed lattice. r²SCAN found the structures, with the middle of a smooth cutoff at 330 eV in the searches and then at 540 eV. HSE06, DD-PBE0 and HISS are single points at those structures, at 510 eV. DD-PBE0 has 1/ε∞ = 0.306 of exact exchange, by the film's calculated ε∞, and HISS is a double range-separated hybrid. An even number of electrons was relaxed without spin, and then tested for a lower magnetic state in r²SCAN, but not in the hybrids. \"HSE06, relaxed\" is no single point, but has each structure converged again in HSE06. At each charge DFT relaxed starting structures about the site. Where a first round of those gave a form of the wanted sort, with an even number of electrons, a learned potential proposed more. The lowest form of that sort was taken, which needn't be the lowest in the cell. Where hops were searched, it then settled, step by step, into any lower minimum that it reaches with its charge kept, either over less than 0.2 eV or, if that minimum is no hop away, by a way no higher than its lowest hop. The film wasn't annealed about it. At +1 it's the ion Cl⁻ at the chosen O's site, or within 2.5 Å of it. At −1, r²SCAN searched for a form that traps two further electrons on metals, of which one lies within 4.2 Å of that site or of the ion. Where there is none, or the level (+1/−1) lies over the conduction edge, it's a shallow donor as far as this search shows, and any such trap is at most metastable. Its starts had the ion at or beside its site, so that form and level are for an ion that has had no time to diffuse away. Parting into a neutral vacancy and a distant ion is often lower, and is estimated apart, where both were calculated. That adds the vacancy's formation energy to that of the added ion that is its cell's lowest in r²SCAN, with no interaction or barrier. Charge 0 wasn't searched, since all three traps of one electron that we tested gave it to the band in a larger cell. A hop moves the defect by over 1.5 Å, or changes which anions are bonded to each other. It keeps its charge all the way, and in r²SCAN has a barrier back of at least 0.15 eV. Ways on which the charge leaves for a band weren't aimed at, and don't count. A move of under 2.5 Å counts only if the ion both loses a metal and gains one. Changing places with an O was hardly searched. A hop may only cross the void that it's in, and leaving that can take several times as much, so the lowest doesn't show how mobile it is. Its hops were aimed at places between the film's atoms. Most leave its own site vacant, though an O may move in. Those by way of a second vacancy, which may be far lower, weren't searched. A hop's barrier is r²SCAN's highest saddle over the start, with no zero-point energy or correction for images. Where it has several, those within 0.1 eV of that one were tested too, and some lower ones, as where its prefactor is large. Its rate adds the waiting time over any of them that lengthens the wait by a quarter or more in some method. An untested one may still be the slowest. A rate is along that one way, and counts no time in any minimum but the start. A hop's end may fall further. A single hop may be undone, so these aren't the activation energies of diffusion. Climbing-image nudged elastic bands (NEBs) ran towards the likeliest neighbouring minima. A saddle was sought at each hump, and any that converged was relaxed down both sides, until saddles, or NEBs with no hump, joined the two ends, or a few rounds had run. The lowest hops found are given, with each sort of end in turn. Rates are from harmonic transition-state theory with quantum modes and no thermal expansion, times Skodje and Truhlar's tunnelling factor for a parabolic barrier. A prefactor is one saddle's rate divided by exp(−barrier/kT), so it includes the zero-point energy, which the barrier leaves out. Every method's rate has r²SCAN's prefactor, in which any other mode within 15 cm⁻¹ of zero counts as 15. The modes are the whole cell's, at the lower cutoff. Structures and charges are r²SCAN's. A way that was still unjoined after a few rounds of NEBs was dropped, unless those put it under every joined hop, in which case more were run. In, Ga and Zn count as bonded to O, F or N within 2.65, 2.35 and 2.5 Å, and to Cl within 0.35 more. Two anions are bonded within 2.1 Å, or 2.3 with Cl. A metal's count of O leaves out an added O₂. Its bond to O is broken or made if it passes that length by 0.15 Å on both sides.", "film's_making": "The film is modelled by 8 cubic, periodic and stoichiometric cells of 162 atoms, with no surface and no hydrogen of their own. A learned potential cooled each from a melt, at 10 K/ps from 1,900 to 700 K, at no pressure. r²SCAN relaxed the cells to zero pressure, though a cube keeps a shear stress of about 1 GPa, and aged them: it put a vacancy (neutral, and +2) or a proton at each O, or a hydride beside each metal atom, relaxed, undid that and relaxed again, and kept any form that was over 0.04 eV lower with no O–O or metal–metal bond. A wider search can still find lower ones. A sputtered or ALD film isn't made so, and its structure may differ.", "known_errors": "At 14 sites of seven such defects in two compositions, r²SCAN's search was repeated with about twice the starts and paths. Two, of F and Cl in an O's place, found lower starts and hadn't ended. Of the others' 14 lowest barriers, eight stayed within 0.05 eV, and six fell, by 3 to 23%, so a lower hop is often missed. Converged again in cells four times as large, in r²SCAN at the lower cutoff, 13 barriers moved by 0.06 eV (root mean square; 4% of their mean), and one of them by about 20%. Another, which moves 26 atoms, didn't converge there. At the same structures, 94 r²SCAN barriers, none of them O₂'s, differed in VASP by 0.05 eV (root mean square; 4% of their mean), and the oxide ion's by 9%. Against the RPA at the same structures, 131 barriers of F, Cl, N₂ and the oxide ion differed by 8% in r²SCAN, 4% in HSE06, 5% in DD-PBE0 and 14% in HISS (root mean squares, over their mean of 1.3 eV). These defects' prefactors weren't tested, and nor was the harmonic approximation.", "lab_check": "We know of no measured barrier or rate that is surely this defect's, so these values are unchecked.", "cell": {"atoms": "Ga36 Zn36 O90", "side_Å": 12.71, "film's_density_g/cm³": 5.17}, "site": "cell 3, site 78 (GaZn2), an O that was chosen at random, apart from its cell's others", "charges": [{"charge": "+1", "start": {"it_is": "a chloride ion", "its_anions": [{"atom": "Cl", "its_metals_(and_how_many_O_each_has)": "Ga at 2.22 Å (3 O), Zn at 2.32 Å (3 O), Zn at 2.41 Å (3 O)", "Bader_charge_e": -0.6}]}, "search": "18 relaxations at neighbouring places, 10 NEBs and 9 saddles, some of which may be the same", "hops": [{"hop": "Cl moves to another place", "its_move_Å": 2.22, "its_metals": {"kept": "none", "lost": "GaZn2", "gained": "Zn2"}, "from_its_site_at_the_start_and_the_end_Å": [0.3, 2.3], "an_O_ends_within_1_Å_of_where_it_was": false, "saddles_on_the_way": 3, "at_the_highest": "a rearrangement on the way", "film's_change": {"furthest_move": "Cl by 2.22 Å", "move_over_0.5_Å": "1 Cl, 2 Ga, 5 O and 1 Zn", "bonds_broken": "2 Ga–O and 2 Zn–O", "bonds_made": "3 Ga–O and 1 Zn–O"}, "saddle": {"its_unstable_mode_moves_most": "Ga", "its_anions": [{"atom": "Cl", "its_metals_(and_how_many_O_each_has)": "Zn at 2.25 Å (3 O), Zn at 2.30 Å (3 O), Ga at 2.63 Å (4 O)", "Bader_charge_e": -0.64}], "moving_O's_metals": "Zn at 1.97 Å (4 O), Zn at 2.01 Å (4 O), Ga at 2.02 Å (4 O), Ga at 2.28 Å (5 O)", "atoms_within_3.5_Å_of_the_moving_O_xyz": "O 0.00 0.00 0.00; Zn -1.19 1.55 -0.18; Zn 0.84 -0.24 1.81; Ga 0.24 -1.98 -0.31; Ga 1.09 -0.06 -2.00; O 1.76 -1.56 -1.23; O 0.27 -2.20 1.54; O 1.85 1.58 -1.63; O 2.79 0.32 1.26; O -0.41 -0.17 -3.05; O -1.04 -2.72 -1.34; Zn 2.43 2.10 0.24; O -0.77 2.63 -1.78; O -1.28 2.78 1.31; O -3.22 0.83 -0.44; O -2.71 -1.86 0.82; Zn 3.26 -1.20 0.01", "imaginary_wavenumber_cm⁻¹": 86}, "end": {"it_is": "a chloride ion", "its_anions": [{"atom": "Cl", "its_metals_(and_how_many_O_each_has)": "Zn at 2.25 Å (3 O), Zn at 2.38 Å (3 O)", "Bader_charge_e": -0.62}]}, "end_over_the_start_eV": {"r²SCAN": 0.37, "HSE06": 0.34, "DD-PBE0": 0.3, "HISS": 0.32, "HSE06, relaxed": 0.33}, "barrier_eV": {"r²SCAN": 0.6, "HSE06": 0.62, "DD-PBE0": 0.66, "HISS": 0.78, "HSE06, relaxed": 0.62}, "barrier's_range_across_methods": {"eV": 0.18, "percent_of_their_mean": 27}, "zero-point_change_eV": -0.05, "other_saddles_that_slow_it": [{"over_r²SCAN's_highest_eV": {"r²SCAN": -0.07, "HSE06": -0.16, "DD-PBE0": -0.21, "HISS": -0.32}, "imaginary_wavenumber_cm⁻¹": 45, "zero-point_change_eV": 0.01, "prefactor_THz": {"100 °C": 7.4, "250 °C": 8.4, "400 °C": 8.9}}], "rates": {"100 °C": {"prefactor_THz": 37.0, "log10_of_the_rate_per_second": {"r²SCAN": 5.2, "HSE06": 5.1, "DD-PBE0": 4.6, "HISS": 3.0, "HSE06, relaxed": 5.2}, "range_in_decades": 2.2}, "250 °C": {"prefactor_THz": 30.0, "log10_of_the_rate_per_second": {"r²SCAN": 7.4, "HSE06": 7.4, "DD-PBE0": 7.1, "HISS": 5.9, "HSE06, relaxed": 7.5}, "range_in_decades": 1.5}, "400 °C": {"prefactor_THz": 28.0, "log10_of_the_rate_per_second": {"r²SCAN": 8.6, "HSE06": 8.7, "DD-PBE0": 8.5, "HISS": 7.6, "HSE06, relaxed": 8.7}, "range_in_decades": 1.2}}, "notes": ["Its rates count the other saddle given too, while the barrier and the prefactor beside them are those of r²SCAN's highest alone. A height over it is from single points at both saddles, as the search left them, with spin tested only at a narrow gap. Relaxed HSE06 takes HSE06's."]}]}], "note_on_the_runs": "A run of rough relaxations has up to four, with the time of all and the steps of the longest.", "run_times": ["rough r²SCAN relaxations of a search, in our DFT code, 5 runs (162 atoms): 790 to 2,541 s each on 4 vCPUs (Intel Xeon).", "rough r²SCAN bands, with their saddles and descents, in our DFT code, 10 runs (162 atoms): 134 to 3,115 s each on 4 vCPUs (AMD EPYC, AMD EPYC 9755, Intel Xeon).", "r²SCAN saddle search and single point, in our DFT code (162 atoms): 362 s on 8 vCPUs (AMD EPYC 9755).", "single points in HSE06, DD-PBE0, HISS, with the search for lower states, in our DFT code, 2 runs (162 atoms): 37 to 56 s each on one H100.", "HSE06 saddle search and single point, in our DFT code (162 atoms): 29 s on one H100.", "r²SCAN relaxation and single point, in our DFT code (162 atoms): 276 s on 8 vCPUs (AMD EPYC 9755).", "HSE06 relaxation and single point, in our DFT code (162 atoms): 21 s on one H100.", "the whole cell's rough r²SCAN force constants, by finite differences, in our DFT code, 2 runs (162 atoms): 9,569 to 9,834 s each on 4 vCPUs (AMD EPYC).", "the whole cell's rough r²SCAN force constants, by finite differences, in our DFT code, 2 runs (162 atoms): 165 to 173 s each on one H100.", "single points in r²SCAN, HSE06, DD-PBE0, HISS, with the search for lower states, in our DFT code, 3 runs (162 atoms): 39 to 47 s each on one H100."]}